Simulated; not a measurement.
{"formula": "Ge(SO4)2·2H2O", "space_group": "P2_1/c", "property": "Bader charges", "method": {"name": "r²SCAN+rVV10, with Bader's analysis of the density", "program": "our DFT code", "known_error": "In our tests on over 100 crystals, our DFT code's and VASP's mean charges of an element differed by 0.01 e in the median, and by about 0.3 e at most, in perchlorates, where our DFT code's match a calculation with all the electrons."}, "notes": ["Sites are numbered by element in the order of the structure's list, and are given only where an element's atoms differ by 0.05 e or more.", "A Bader charge is not an oxidation state: in a salt it's usually smaller, and in an alloy it also counts how the atoms share the space.", "Our own script averages the atoms' charges, and gives any maximum of the density on a bond between two like atoms of a non-metal or metalloid to those atoms.", "The remaining notes are on the crystal's structure and ground state.", "The gap in r²SCAN+rVV10 is typically 20 to 30% too narrow, by our tests."], "values": {"mean_charges_e": {"Ge": 2.67, "H": 0.68, "S": 4.08, "O": -1.36}, "charges_of_unlike_sites_e": {"O1": -1.38, "O2": -1.36, "O3": -1.27, "O4": -1.39, "O5": -1.38}, "mean_basin_volumes_Å3": {"Ge": 5.8, "H": 1.3, "S": 3.5, "O": 14.4}}, "structure": {"cell": {"a": 6.815, "b": 5.389, "c": 9.255, "beta": 107.67}, "sites": [["Ge", "2a", 0, 0, 0], ["H", "4e", 0.2433, 0.162, 0.4644], ["H", "4e", 0.3673, 0.1426, 0.0943], ["S", "4e", 0.2466, 0.7323, 0.2951], ["O", "4e", 0.0553, 0.646, 0.3317], ["O", "4e", 0.1668, 0.7424, 0.6221], ["O", "4e", 0.2279, 0.214, 0.0412], ["O", "4e", 0.3169, 0.5309, 0.8639], ["O", "4e", 0.4023, 0.5409, 0.3289]], "relaxed_in": "r²SCAN+rVV10", "starting_structure": "a guess, made by putting other elements into another crystal's structure, and relaxing or resizing it with learned potentials"}, "ground_state": {"method": "r²SCAN+rVV10", "program": "our DFT code", "energy_above_hull_meV_per_atom": 0, "magnetic_order": "none"}, "run_times": {"this_property": ["Our DFT code, r²SCAN+rVV10 single point with Bader charges (34 atoms, 120 k-points): 18 s on 16 vCPUs (Intel Xeon)."]}}